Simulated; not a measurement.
{"material": "Fm-3m Na₂Se(110) on I-42m Cu₂ZnSiTe₄(110)", "family": "junctions of semiconductors and insulators", "design": {"substrate": "Cu2ZnSiTe4", "film": "Na2Se", "fit": 1}, "method": "One abrupt interface between two stoichiometric slabs in vacuum, at 0 K, with the film strained to the substrate. Indices are on the axes of each space group's standard setting. Each crystal was relaxed beforehand in r²SCAN+rVV10 in VASP. The learned potential PET-MAD ranked its faces and endings, and with D3 chose the arrangement, and but for magnetic metals and some other magnets set the film's thinning and inner displacements and each slab's far face, which DFT holds as they are. r²SCAN+rVV10 in our DFT code (PAW, 480 eV, dipole correction) relaxed up to 6 Å on each side of the interface, and the same atoms of each slab alone, for up to three pairs of endings. The values are those of the pair with the highest work of separation less the cost of its two cuts, which is the potential's less what the bare slabs gain in DFT. Band edges are those of the unstrained bulk crystals in HSE06, plus any spin–orbit shift from r²SCAN in VASP, lined up by the atoms' potentials in each slab's middle, and followed to the interface along any field there.", "check_against_measurements": {"summary": "The valence offsets were compared with published measurements on 103 pairs, whatever face was measured, and the conduction offsets on 40, many of them derived from measured gaps. They were 0.91 and 0.93 eV off (root mean square). Half of the valence offsets were within 0.38 eV, but 19 missed by over 1 eV, and the worst by 3.9 eV. Sorted afterwards, those with a face that is said to be made neutral by a partly filled plane, or with a warning of a field, did no better than predicting no change, and those with a gap of over 6 eV were about 1.2 eV off. The work and the dipole are unchecked. About a fifth of the library was added after this comparison: most of its magnets, ordered alloys and semimetals, every crystal of over 24 atoms, and those with Pr, Nd or a noble gas.", "properties": {"valence offset": {"bar": "missed, with a mean error in a change of 0.92 eV, against a bar of 0.35 and 1.76 for predicting no change", "least_change_taken_as_resolved": "0.95 eV"}, "conduction offset": {"bar": "missed, with a mean error in a change of 0.70 eV, against a bar of 0.35 and 1.42 for predicting no change", "least_change_taken_as_resolved": "0.95 eV"}}}, "known_limit": "Our DFT code often warns that a k-mesh, which is shifted off Γ, lacks the crystal's symmetry. For 107 bulk crystals with that warning, the HSE06 gaps were within 0.1 eV of VASP's. Its effect on the slabs is untested.", "warnings": ["Nothing tests how far the two crystals would react in time, or whether this interface could be grown. Other faces, endings or oxygen contents can give very different values."], "caution": "Some of these results are doubtful; see the notes after them.", "substrate": {"formula": "Cu2ZnSiTe4", "space_group": "I-42m", "lattice_lengths_A": [5.952, 5.952, 11.845], "face": "(110)", "cells_in_the_ending": 1, "outer_planes_before_relaxing": "CuTe, ZnSiTe₂ at 2.1 Å (the cut goes through a plane of Cu₂Te₂, and leaves it partly filled, with CuTe)", "on_the_relaxed_bare_face": "each element's outermost atom lies at a depth of 0.0 Å for Te, 0.8 Å for Cu, 2.1 Å for Si and 2.8 Å for Zn", "hse06_gap_eV": 0.88, "r2scan_rvv10_gap_without_spin_orbit_coupling_eV": 0.5, "spin_orbit_coupling_included": true, "bare_ionisation_energy_eV": 5.13, "bare_electron_affinity_eV": 4.25}, "film": {"formula": "Na2Se", "space_group": "Fm-3m", "lattice_lengths_A": [6.736, 6.736, 6.736], "face": "(110)", "cells_in_the_ending": 1, "outer_planes_before_relaxing": "Na₂Se, Na₂Se at 2.4 Å", "on_the_relaxed_bare_face": "each element's outermost atom lies at a depth of 0.0 Å for Na and 0.0 Å for Se", "note": "The lattice lengths are the unstrained crystal's, and the bare levels the strained film's.", "hse06_gap_eV": 2.95, "r2scan_rvv10_gap_without_spin_orbit_coupling_eV": 2.66, "spin_orbit_coupling_included": true, "bare_ionisation_energy_eV": 5.36, "bare_electron_affinity_eV": 2.42}, "fit": "3 cells of Na₂Se(110) on 2 of Cu₂ZnSiTe₄(110), with [1-1-2] along [1-10], in 99.7 Å² and 168 atoms; the film is strained by +2.0% and +1.5% in the plane and −1.0% along its normal", "values": {"valence_offset_eV": -0.88, "conduction_offset_eV": 1.19, "work_of_separation_J_per_m2": 0.68, "shortest_distance_across_A": 2.29, "interface_dipole_eV": -0.65, "alignment": "straddling (type I), with the lower conduction edge in Cu₂ZnSiTe₄ and the higher valence edge in Cu₂ZnSiTe₄"}, "standard_errors": {}, "definitions": {"valence_offset_eV": "The film's valence edge less the substrate's.", "conduction_offset_eV": "The film's conduction edge less the substrate's.", "work_of_separation_J_per_m2": "The energy to part the interface into two relaxed slabs, with the film still strained.", "shortest_distance_across_A": "The shortest distance between an atom of the substrate and one of the film.", "interface_dipole_eV": "How far joining raises the film's levels against the substrate's, from where a common vacuum level puts them."}, "search": ["the learned potential PET-MAD, with D3's dispersion, relaxed 32 placings, and has a work of separation of 0.74 J/m² for this one", "Cu₂ZnSiTe₄ ends, before relaxing and in one cell of its face, in CuTe, ZnSiTe₂ at 2.1 Å (the cut goes through a plane of Cu₂Te₂, and leaves it partly filled, with CuTe)", "Na₂Se ends, before relaxing and in one cell of its face, in Na₂Se, Na₂Se at 2.4 Å"], "other_endings": [], "bonding": "shortest distance across 2.29 Å (Se–Cu, the film's atom first); contacts within 1.17 times their covalent radii and 0.7 Å of both atoms' shortest: Se–Cu 2.0 per nm² at 2.29 Å, Na–Cu 1.0 per nm² at 2.93 Å, Na–Te 5.0 per nm² at 3.06–3.48 Å", "structure": {"cell_A": [[4.876, 6.861, 0.0], [-9.656, 6.861, 0.0], [0.0, 0.0, 57.6]], "symbols": "Cu Te Zn Si Te Te Te Cu Cu Te Zn Si Te Te Te Cu Cu Te Zn Si Te Te Te Cu Cu Te Zn Si Te Te Te Cu Cu Te Zn Si Te Te Te Cu Cu Te Zn Si Te Te Te Cu Cu Te Zn Si Te Te Te Cu Cu Te Zn Si Te Te Te Cu Cu Te Zn Si Te Te Te Cu Cu Te Zn Si Te Te Te Cu Cu Te Zn Si Te Te Te Cu Cu Te Zn Si Te Te Te Cu Na Na Se Na Na Se Na Na Se Na Na Se Na Na Se Na Na Se Na Na Se Na Na Se Na Na Se Na Na Se Na Na Se Na Na Se Na Na Se Na Na Se Na Na Se Na Na Se Na Na Se Na Na Se Na Na Se Na Na Se Na Na Se Na Na Se Na Na Se Na Na Se", "substrate_atoms": 96, "positions_from_the_learned_potential_A": [[-5.42, 7.35, 7.79], [-3.2, 7.82, 7.02], [-6.77, 10.19, 9.81], [-2.46, 6.84, 9.15], [-7.26, 7.66, 9.35], [-4.56, 11.17, 8.95], [-3.57, 7.76, 11.28], [-3.73, 10.33, 11.22], [-5.94, 6.87, 11.39], [1.15, 4.33, 11.46], [-2.39, 6.86, 13.46], [2.44, 3.43, 13.46], [-4.79, 11.06, 13.46], [-7.15, 7.74, 13.46], [1.19, 4.32, 15.5], [-6.02, 6.86, 15.57], [-3.58, 10.29, 15.57], [-3.64, 7.75, 15.63], [2.44, 3.43, 17.67], [-2.39, 6.86, 17.67], [-7.22, 7.63, 17.67], [-4.71, 11.17, 17.67], [-3.64, 7.75, 19.71], [-3.58, 10.29, 19.77], [-6.02, 6.86, 19.77], [1.19, 4.32, 19.84], [-2.39, 6.86, 21.88], [2.44, 3.43, 21.88], [-4.79, 11.06, 21.88], [-7.15, 7.74, 21.88], [1.19, 4.32, 23.92], [-6.02, 6.86, 23.98], [-3.58, 10.29, 23.98], [-3.64, 7.75, 24.05], [2.44, 3.43, 26.09], [-2.39, 6.86, 26.09], [-7.22, 7.63, 26.09], [-4.71, 11.17, 26.09], [-3.65, 7.76, 28.12], [-3.58, 10.33, 28.22], [-6.15, 6.96, 28.35], [1.23, 4.33, 28.2], [-9.25, 6.71, 29.82], [2.37, 3.49, 30.3], [-4.77, 11.04, 30.38], [-7.05, 7.81, 30.62], [1.27, 4.74, 32.12], [-1.26, 4.76, 32.37], [1.84, 7.35, 7.79], [-0.81, 0.96, 7.02], [-4.38, 3.33, 9.81], [4.81, 6.84, 9.15], [0.01, 7.66, 9.35], [-2.17, 4.31, 8.95], [-1.18, 0.9, 11.28], [-1.34, 3.47, 11.22], [1.33, 6.87, 11.39], [-1.24, 11.19, 11.46], [-0.0, 0.0, 13.46], [0.05, 10.29, 13.46], [-2.4, 4.2, 13.46], [0.12, 7.74, 13.46], [-1.2, 11.18, 15.5], [1.24, 6.86, 15.57], [-1.2, 3.43, 15.57], [3.62, 7.75, 15.63], [-4.83, 3.43, 17.67], [4.88, 6.86, 17.67], [0.04, 7.63, 17.67], [-2.32, 4.31, 17.67], [-1.25, 0.89, 19.71], [-1.2, 3.43, 19.77], [1.24, 6.86, 19.77], [-6.08, 4.32, 19.84], [-0.0, 0.0, 21.88], [0.05, 10.29, 21.88], [-2.4, 4.2, 21.88], [0.12, 7.74, 21.88], [-6.08, 4.32, 23.92], [1.24, 6.86, 23.98], [-1.2, 3.43, 23.98], [-1.25, 0.89, 24.05], [-4.83, 3.43, 26.09], [-0.0, 0.0, 26.09], [0.04, 7.63, 26.09], [-2.32, 4.31, 26.09], [3.59, 7.71, 28.11], [-1.12, 3.39, 28.14], [1.09, 6.88, 28.32], [-6.09, 4.39, 28.2], [-1.9, 6.68, 29.73], [-4.87, 3.5, 30.23], [-2.37, 4.14, 30.23], [0.28, 7.82, 30.57], [-1.01, 11.02, 32.41], [-3.44, 10.28, 32.37], [-5.78, 9.05, 50.58], [-8.69, 8.03, 50.58], [1.63, 3.97, 50.58], [0.01, 3.39, 48.28], [-6.4, 11.41, 48.29], [4.07, 7.4, 48.37], [-5.62, 9.11, 45.95], [-8.83, 7.98, 45.95], [1.63, 3.97, 45.95], [0.0, 3.39, 43.59], [-6.4, 11.41, 43.59], [4.07, 7.4, 43.59], [-5.62, 9.11, 41.23], [-8.83, 7.98, 41.23], [1.63, 3.97, 41.23], [0.0, 3.39, 38.88], [-6.4, 11.41, 38.87], [4.07, 7.4, 38.88], [-5.74, 9.02, 36.63], [-8.86, 7.9, 36.56], [1.66, 3.96, 36.61], [0.01, 3.18, 34.45], [-6.27, 11.49, 34.31], [4.02, 7.41, 34.24], [2.28, 6.76, 50.58], [-0.63, 5.75, 50.58], [0.04, 8.54, 50.58], [-1.59, 7.97, 48.28], [1.66, 9.12, 48.29], [-2.4, 5.11, 48.37], [2.44, 6.82, 45.95], [-0.77, 5.69, 45.95], [0.04, 8.55, 45.95], [-1.59, 7.97, 43.59], [1.67, 9.12, 43.59], [-2.4, 5.11, 43.59], [2.44, 6.82, 41.23], [-0.77, 5.69, 41.23], [0.04, 8.55, 41.23], [-1.59, 7.97, 38.88], [1.67, 9.12, 38.87], [-2.4, 5.11, 38.88], [2.42, 6.89, 36.5], [-0.65, 5.77, 36.61], [0.05, 8.59, 36.46], [-1.62, 8.06, 34.08], [-3.14, 2.32, 33.86], [-2.28, 5.22, 34.37], [-4.19, 4.48, 50.58], [-2.22, 10.32, 50.58], [-6.43, 6.25, 50.58], [-3.18, 12.54, 48.28], [-4.81, 6.83, 48.29], [-3.99, 9.69, 48.37], [-4.03, 4.54, 45.95], [-2.37, 10.27, 45.95], [-6.43, 6.26, 45.95], [-3.19, 12.54, 43.59], [-4.8, 6.84, 43.59], [-3.99, 9.69, 43.59], [-4.03, 4.54, 41.23], [-2.37, 10.27, 41.23], [-6.43, 6.26, 41.23], [-3.19, 12.54, 38.88], [-4.8, 6.84, 38.87], [-3.99, 9.69, 38.88], [-4.03, 4.51, 36.51], [-2.38, 10.29, 36.49], [-6.43, 6.22, 36.43], [-8.12, 6.03, 33.92], [-4.74, 6.73, 33.97], [-4.16, 9.49, 34.39]], "relaxed_positions_A": [[-5.42, 7.35, 7.79], [-3.2, 7.82, 7.02], [-6.77, 10.19, 9.81], [-2.46, 6.84, 9.15], [-7.26, 7.66, 9.35], [-4.56, 11.17, 8.95], [-3.57, 7.76, 11.28], [-3.73, 10.33, 11.22], [-5.94, 6.87, 11.39], [1.15, 4.33, 11.46], [-2.39, 6.86, 13.46], [2.44, 3.43, 13.46], [-4.79, 11.06, 13.46], [-7.15, 7.74, 13.46], [1.19, 4.32, 15.5], [-6.02, 6.86, 15.57], [-3.58, 10.29, 15.57], [-3.64, 7.75, 15.63], [2.44, 3.43, 17.67], [-2.39, 6.86, 17.67], [-7.22, 7.63, 17.67], [-4.71, 11.17, 17.67], [-3.64, 7.75, 19.71], [-3.58, 10.29, 19.77], [-6.02, 6.86, 19.77], [1.19, 4.32, 19.84], [-2.39, 6.86, 21.88], [2.44, 3.43, 21.88], [-4.79, 11.06, 21.88], [-7.15, 7.74, 21.88], [1.19, 4.32, 23.92], [-6.02, 6.86, 23.98], [-3.58, 10.29, 23.98], [-3.64, 7.75, 24.05], [2.44, 3.43, 26.09], [-2.39, 6.86, 26.09], [-7.22, 7.63, 26.09], [-4.71, 11.17, 26.09], [-3.66, 7.77, 28.12], [-3.59, 10.32, 28.22], [-6.13, 6.95, 28.33], [1.2, 4.33, 28.18], [-9.28, 6.72, 29.87], [2.36, 3.5, 30.29], [-4.77, 11.03, 30.37], [-7.05, 7.81, 30.58], [1.27, 4.74, 32.13], [-1.25, 4.79, 32.37], [1.84, 7.35, 7.79], [-0.81, 0.96, 7.02], [-4.38, 3.33, 9.81], [4.81, 6.84, 9.15], [0.01, 7.66, 9.35], [-2.17, 4.31, 8.95], [-1.18, 0.9, 11.28], [-1.34, 3.47, 11.22], [1.33, 6.87, 11.39], [-1.24, 11.19, 11.46], [0.0, 0.0, 13.46], [0.05, 10.29, 13.46], [-2.4, 4.2, 13.46], [0.12, 7.74, 13.46], [-1.2, 11.18, 15.5], [1.24, 6.86, 15.57], [-1.2, 3.43, 15.57], [3.62, 7.75, 15.63], [-4.83, 3.43, 17.67], [4.88, 6.86, 17.67], [0.04, 7.63, 17.67], [-2.32, 4.31, 17.67], [-1.25, 0.89, 19.71], [-1.2, 3.43, 19.77], [1.24, 6.86, 19.77], [-6.08, 4.32, 19.84], [0.0, 0.0, 21.88], [0.05, 10.29, 21.88], [-2.4, 4.2, 21.88], [0.12, 7.74, 21.88], [-6.08, 4.32, 23.92], [1.24, 6.86, 23.98], [-1.2, 3.43, 23.98], [-1.25, 0.89, 24.05], [-4.83, 3.43, 26.09], [0.0, 0.0, 26.09], [0.04, 7.63, 26.09], [-2.32, 4.31, 26.09], [3.6, 7.73, 28.12], [-1.14, 3.4, 28.15], [1.14, 6.88, 28.29], [-6.11, 4.4, 28.18], [-1.95, 6.66, 29.76], [-4.89, 3.51, 30.21], [-2.38, 4.12, 30.25], [0.24, 7.83, 30.49], [-1.01, 11.01, 32.4], [-3.44, 10.3, 32.36], [-5.77, 9.05, 50.63], [-8.67, 8.03, 50.63], [1.64, 3.96, 50.63], [0.02, 3.39, 48.33], [-6.39, 11.4, 48.34], [4.08, 7.4, 48.42], [-5.61, 9.11, 46.0], [-8.82, 7.97, 46.0], [1.65, 3.97, 46.0], [0.02, 3.39, 43.64], [-6.38, 11.41, 43.64], [4.08, 7.4, 43.64], [-5.61, 9.11, 41.28], [-8.82, 7.97, 41.28], [1.65, 3.97, 41.28], [0.02, 3.39, 38.93], [-6.38, 11.41, 38.92], [4.08, 7.4, 38.93], [-5.71, 9.03, 36.66], [-8.85, 7.9, 36.6], [1.67, 3.96, 36.63], [0.02, 3.19, 34.47], [-6.26, 11.47, 34.33], [4.06, 7.41, 34.26], [2.3, 6.76, 50.63], [-0.61, 5.74, 50.63], [0.05, 8.54, 50.63], [-1.57, 7.96, 48.33], [1.67, 9.11, 48.34], [-2.39, 5.11, 48.42], [2.45, 6.82, 46.0], [-0.76, 5.69, 46.0], [0.05, 8.54, 46.0], [-1.58, 7.96, 43.64], [1.68, 9.12, 43.64], [-2.38, 5.11, 43.64], [2.45, 6.82, 41.28], [-0.76, 5.69, 41.28], [0.05, 8.54, 41.28], [-1.58, 7.96, 38.93], [1.68, 9.12, 38.92], [-2.38, 5.11, 38.93], [2.45, 6.88, 36.54], [-0.65, 5.75, 36.64], [0.07, 8.59, 36.46], [-1.6, 8.05, 34.11], [-3.12, 2.32, 33.96], [-2.27, 5.2, 34.38], [-4.17, 4.47, 50.63], [-2.2, 10.32, 50.63], [-6.42, 6.25, 50.63], [-3.17, 12.54, 48.33], [-4.8, 6.83, 48.34], [-3.98, 9.68, 48.42], [-4.01, 4.53, 46.0], [-2.35, 10.26, 46.0], [-6.42, 6.25, 46.0], [-3.17, 12.54, 43.64], [-4.79, 6.83, 43.64], [-3.98, 9.68, 43.64], [-4.01, 4.53, 41.28], [-2.35, 10.26, 41.28], [-6.42, 6.25, 41.28], [-3.17, 12.54, 38.93], [-4.79, 6.83, 38.92], [-3.98, 9.68, 38.93], [-4.02, 4.51, 36.56], [-2.37, 10.28, 36.54], [-6.43, 6.22, 36.45], [-8.11, 5.97, 34.02], [-4.73, 6.72, 34.03], [-4.13, 9.5, 34.39]], "largest_force_eV_per_A": 0.042}, "notes_on_the_results": {"warnings": ["Cu₂ZnSiTe₄'s bare levels, and so the dipole, are those of its partly filled plane, and may be far from a real surface's. So may the line-up, where the crystals hardly bond.", "The joined cell has rearranged, moving an atom of Cu in Cu₂ZnSiTe₄ by 1.4 Å, and another search could end elsewhere."]}, "run_times": ["structure search with the learned potential PET-MAD and D3 (168 atoms): 270 s on 16 vCPUs (AMD EPYC).", "r²SCAN+rVV10 potentials and edges of a bulk crystal in our DFT code, 2 runs (3 to 8 atoms): 4 to 8 s each on 16 vCPUs (AMD EPYC).", "HSE06 band edges of a bulk crystal in our DFT code, 2 runs (3 to 8 atoms): 5 to 17 s each on 16 vCPUs (AMD EPYC).", "r²SCAN+rVV10 relaxation of a slab in our DFT code, 3 runs (72 to 168 atoms): 41 to 625 s each on 16 vCPUs (Intel Xeon).", "r²SCAN+rVV10 single point of a slab in our DFT code, 3 runs (72 to 168 atoms): 33 to 639 s each on 16 vCPUs (Intel Xeon)."]}